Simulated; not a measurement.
{"subject": "Segregation of La in place of Hf, at charge -1, to the (110) twin boundary of HfO2 (monoclinic)", "series": ["Guests in place of Hf at the (110) twin boundary of HfO2 (monoclinic), in which the guest or its charge changes", "La in place of Hf, at charge -1, at the grain boundaries of HfO2 (monoclinic), in which the boundary changes"], "method": "Plane-wave PAW r²SCAN, at a cutoff of 540 eV, with no spin–orbit coupling, zero-point energy or entropy. The periodic cell has 324 sites and one guest for every 1.15 nm² of the boundary, 9.5 Å from its images. Its size is fixed, and its second boundary is 16.4 Å away. The learned potential PET-MAD proposed forms at the boundary from 45 starts, and another from 50 more. r²SCAN relaxed 10 of those forms, mostly the likeliest to be lowest, and then 3 distortions of its lowest. The perfect crystal, in a cell of 240 sites, was searched likewise. Throughout, the perfect crystal included, the guest replaces one Hf atom. It may prefer another sort of site, which isn't compared here. A guest beside a vacancy wasn't tried, and a large one may lie lower there. Relaxations ran to 0.015 eV/Å, looser than the program's default, on 2 k-points with a Gaussian smearing of 0.01 eV. Each energy is a single point, with a search for lower electronic states, extrapolated to no smearing. The other cells' meshes are about as dense. The other methods are such single points on r²SCAN's lowest structures, scaled to their own volume of HfO2: HSE06 (510 eV, lengths × 1), DD-PBE0 (510 eV, lengths × 1.001) and PBEsol (510 eV, lengths × 0.9974). DD-PBE0 is the dielectric-dependent hybrid, with 22.0% of exact exchange, from r²SCAN's ε∞ of the crystal. The hybrids' search is the program's lighter one, without its test of stability. The cell's charge is fixed, on a uniform background. No energy or level is corrected for its images, whose effect only partly cancels between sites, and the boundary has no space charge of its own. Levels are one-electron energies, averaged over the k-points and counted from the perfect crystal's valence edge in the same method. Up to four near the gap are listed, if they lie in it or have a fifth of their weight near the guest. Neighbours are an element's atoms up to 1.25 times as far as its nearest. A segregation energy is a form's energy less that of the guest's lowest form in the perfect crystal, so a negative one means that the boundary binds it. For that, the perfect crystal's form was copied to places in the middle of a grain of the same cell and relaxed there, and their mean is the zero. The other methods take one copy, and are corrected by how far that lies from the mean in r²SCAN. Whether the guest would dissolve or precipitate isn't tested.", "known_errors": "In our tests on 5 cases in oxides, twice the area moved the lowest segregation energy by 0.07 eV on average (12% of the mean size, and at most 0.29 eV). Harder searches on other potentials found a form over 0.05 eV lower, in the bulk or at the boundary, in none of 12 random cases.", "lab_check": "Our segregation energies in oxides have no lab check, as we found no usable measurement.", "clean_boundary": {"method": "r²SCAN", "crystal": "monoclinic", "disorientation_deg": 91.54, "energy_J_m2": 0.547, "excess_volume_A": 0.09, "roomiest_hole_radius_A": 2.13, "roomiest_hole_radius_in_the_bulk_A": 2.03, "repeat_in_coincidence_cells": 1, "found_by": "A search of 1,166 trials on interatomic potentials, ranked by the learned PET-MAD, varied the grains' slide, the boundary's number of atoms and its repeat, at the crystal's composition. r²SCAN relaxed the lowest candidates, and this is the lowest of those that ended soundly, or the simplest that ties with it. A candidate whose thin grains transformed to their middles fell lower, so this form is metastable in this cell."}, "gap_of_the_perfect_crystal_eV": {"r²SCAN": 4.59, "HSE06": 5.68, "DD-PBE0": 6.15, "PBEsol": 4.0}, "in_the_perfect_crystal": [{"form": "in place of Hf", "r²SCAN": {"site_without_the_guest": {"neighbours": "7 O at a mean 2.15 Å", "Voronoi_volume_A3": 9.2}, "guest_to_neighbours_A": {"O": [2.24, 2.26, 2.32, 2.4, 2.43, 2.44, 2.45]}, "guest_Voronoi_volume_A3": 12.3, "largest_move_of_the_host_A": 0.29, "guest_Bader_charge_e": 2.14, "levels": [{"eV": -0.04, "filling": 1.0, "share_on_the_guest": 0.01, "share_within_3.2_A": 0.21}, {"eV": -0.01, "filling": 1.0, "share_on_the_guest": 0.02, "share_within_3.2_A": 0.32}]}}], "in_a_grains_middle": [{"form": "in place of Hf", "r²SCAN": {"site_without_the_guest": {"neighbours": "7 O at a mean 2.14 Å", "Voronoi_volume_A3": 9.2}, "guest_to_neighbours_A": {"O": [2.25, 2.25, 2.32, 2.4, 2.43, 2.43, 2.46]}, "guest_Voronoi_volume_A3": 12.3, "largest_move_of_the_host_A": 0.3, "guest_Bader_charge_e": 2.14, "levels": [{"eV": 0.03, "filling": 1.0, "share_on_the_guest": 0.02, "share_within_3.2_A": 0.24}], "copies_from_their_mean_eV": [-0.02, -0.02, 0.02, 0.02]}, "HSE06": {"levels": [{"eV": 0.03, "filling": 1.0, "share_on_the_guest": 0.02, "share_within_3.2_A": 0.23}]}}], "at_the_boundary": [{"form": "in place of Hf, 2.0 Å from the plane", "such_places_per_nm2": 5.22, "r²SCAN": {"site_without_the_guest": {"neighbours": "7 O at a mean 2.15 Å", "Voronoi_volume_A3": 9.3}, "guest_off_that_site_A": 0.32, "guest_to_neighbours_A": {"O": [2.28, 2.29, 2.3, 2.42, 2.45, 2.5, 2.55, 2.61]}, "guest_Voronoi_volume_A3": 12.2, "largest_move_of_the_host_A": 0.65, "guest_Bader_charge_e": 2.15, "levels": [{"eV": 0.02, "filling": 1.0, "share_on_the_guest": 0.02, "share_within_3.2_A": 0.23}, {"eV": 0.12, "filling": 1.0, "share_on_the_guest": 0.01, "share_within_3.2_A": 0.08}, {"eV": 0.15, "filling": 1.0, "share_on_the_guest": 0.0, "share_within_3.2_A": 0.02}], "segregation_energy_eV": -0.86}, "HSE06": {"levels": [{"eV": 0.02, "filling": 1.0, "share_on_the_guest": 0.02, "share_within_3.2_A": 0.21}, {"eV": 0.13, "filling": 1.0, "share_on_the_guest": 0.01, "share_within_3.2_A": 0.07}, {"eV": 0.15, "filling": 1.0, "share_on_the_guest": 0.0, "share_within_3.2_A": 0.02}]}}, {"form": "in place of Hf, on the plane (the roomiest site)", "such_places_per_nm2": 5.22, "r²SCAN": {"site_without_the_guest": {"neighbours": "6 O at a mean 2.10 Å", "Voronoi_volume_A3": 9.6}, "guest_to_neighbours_A": {"O": [2.29, 2.3, 2.33, 2.33, 2.44, 2.48, 2.67]}, "guest_Voronoi_volume_A3": 12.6, "largest_move_of_the_host_A": 0.47, "guest_Bader_charge_e": 2.15, "levels": [{"eV": 0.07, "filling": 1.0, "share_on_the_guest": 0.01, "share_within_3.2_A": 0.22}, {"eV": 0.11, "filling": 1.0, "share_on_the_guest": 0.02, "share_within_3.2_A": 0.28}, {"eV": 0.18, "filling": 1.0, "share_on_the_guest": 0.01, "share_within_3.2_A": 0.35}], "segregation_energy_eV": -0.52}}, {"form": "in place of Hf, 1.8 Å from the plane", "such_places_per_nm2": 5.22, "r²SCAN": {"site_without_the_guest": {"neighbours": "7 O at a mean 2.14 Å", "Voronoi_volume_A3": 9.3}, "guest_to_neighbours_A": {"O": [2.23, 2.29, 2.38, 2.41, 2.45, 2.49, 2.53]}, "guest_Voronoi_volume_A3": 12.6, "largest_move_of_the_host_A": 0.75, "guest_Bader_charge_e": 2.16, "levels": [{"eV": -0.02, "filling": 1.0, "share_on_the_guest": 0.01, "share_within_3.2_A": 0.28}, {"eV": 0.01, "filling": 1.0, "share_on_the_guest": 0.01, "share_within_3.2_A": 0.26}, {"eV": 0.05, "filling": 1.0, "share_on_the_guest": 0.01, "share_within_3.2_A": 0.23}, {"eV": 0.11, "filling": 1.0, "share_on_the_guest": 0.01, "share_within_3.2_A": 0.16}], "segregation_energy_eV": -0.52}}, {"form": "in place of Hf, 3.6 Å from the plane", "such_places_per_nm2": 5.22, "r²SCAN": {"site_without_the_guest": {"neighbours": "7 O at a mean 2.15 Å", "Voronoi_volume_A3": 9.2}, "guest_to_neighbours_A": {"O": [2.25, 2.3, 2.32, 2.4, 2.44, 2.46, 2.54]}, "guest_Voronoi_volume_A3": 12.5, "largest_move_of_the_host_A": 0.51, "guest_Bader_charge_e": 2.14, "levels": [{"eV": 0.12, "filling": 1.0, "share_on_the_guest": 0.01, "share_within_3.2_A": 0.24}], "segregation_energy_eV": -0.35}}, {"form": "in place of Hf, 3.5 Å from the plane (the tightest site)", "such_places_per_nm2": 5.22, "r²SCAN": {"site_without_the_guest": {"neighbours": "7 O at a mean 2.15 Å", "Voronoi_volume_A3": 9.2}, "guest_to_neighbours_A": {"O": [2.24, 2.27, 2.34, 2.41, 2.46, 2.46, 2.58]}, "guest_Voronoi_volume_A3": 12.5, "largest_move_of_the_host_A": 0.58, "guest_Bader_charge_e": 2.15, "levels": [{"eV": -0.02, "filling": 1.0, "share_on_the_guest": 0.01, "share_within_3.2_A": 0.22}, {"eV": 0.11, "filling": 1.0, "share_on_the_guest": 0.0, "share_within_3.2_A": 0.07}, {"eV": 0.18, "filling": 1.0, "share_on_the_guest": 0.01, "share_within_3.2_A": 0.33}], "segregation_energy_eV": -0.28}}], "lowest_form": {"segregation_energy_eV": {"r²SCAN": -0.86, "HSE06": -0.81, "DD-PBE0": -0.79, "PBEsol": -0.92}, "agreement": "The methods agree on the sign. In r²SCAN, HSE06, DD-PBE0 and PBEsol the boundary binds the guest. They span 0.13 eV, or 14% of the largest."}, "structure": {"about": "The lowest form at the boundary, relaxed in r²SCAN, in Å, from the guest outwards. The boundary is normal to z.", "cell": [[9.748, 7.231, 0.0], [-6.136, 7.231, 0.0], [0.0, 0.0, 32.705]], "atoms": "La 0.00 0.00 0.00; O -1.33 1.86 -0.01; O -1.31 -1.87 0.01; O 1.71 1.54 0.00; O 1.51 -1.89 0.01; O 1.19 -0.17 2.13; O 1.32 -0.17 -2.12; O -1.51 -0.15 -2.04; O -1.63 -0.15 2.03; Hf -0.02 -3.49 0.01; Hf 2.56 1.54 1.85; Hf 2.65 1.54 -1.79; Hf -2.69 1.58 -1.79; Hf -2.81 1.56 1.76; Hf -0.04 0.23 -3.67; Hf 2.62 -1.92 1.72; Hf -0.16 0.21 3.67; Hf 2.66 -1.91 -1.69; Hf -2.63 -1.99 -1.68; Hf -2.67 -2.02 1.68; O 0.98 -3.32 -1.86; O 0.93 -3.34 1.87; Hf -0.91 3.87 0.01; O -3.81 1.53 -0.05; O 1.31 1.97 3.48; O -1.25 2.00 -3.49; O 1.41 1.98 -3.46; O -3.86 -1.74 -0.01; O -1.35 1.98 3.50; O 3.74 -0.13 2.03; O 0.11 3.90 1.84; O 0.16 3.93 -1.83; O -1.60 -3.75 -1.51; O -1.65 -3.76 1.50; O 3.92 -0.12 -1.94; O 4.09 -1.64 0.03; O -0.12 -1.80 -4.09; O -0.25 -1.82 4.08; O 4.24 1.73 -0.02; O -4.14 -0.13 -1.96; O -2.45 3.59 -1.51; O -2.51 3.57 1.51; O -4.31 -0.07 1.87; O 2.84 3.55 1.49; O 2.87 3.56 -1.46; O 2.41 -2.31 3.71; O 2.52 -2.30 -3.69; O -2.78 -2.28 -3.68; O -2.90 -2.27 3.68; Hf -5.20 0.00 -0.14; O -1.73 -0.02 -4.99; Hf 0.01 3.66 -3.86; Hf -0.10 3.65 3.87; O -1.84 -0.04 5.01; Hf 0.74 -3.59 3.88; Hf 0.85 -3.57 -3.87; Hf 5.38 0.02 -0.11; O 0.63 5.52 0.00; O -3.89 1.93 -3.47; O 0.78 0.50 5.49; O 0.90 0.52 -5.48; O -0.32 -5.58 0.01; O -3.99 1.91 3.47; O 3.95 1.99 3.52; O 4.05 1.99 -3.50; O -4.29 -3.32 -1.85; O -4.32 -3.35 1.84; Hf 1.78 5.26 1.70; Hf 1.83 5.28 -1.66; Hf 4.42 3.83 0.01; Hf 2.50 1.74 5.23; O 3.45 -0.03 4.98; Hf -1.78 -2.03 -5.43; Hf 2.61 1.76 -5.21; O 3.55 -0.02 -4.96; Hf -1.90 -2.04 5.43; Hf -2.67 1.76 -5.22; Hf -2.79 1.73 5.22; Hf -1.83 -5.72 -1.80; Hf 5.14 0.21 3.64; Hf -1.95 -5.74 1.81; O -0.40 -5.26 -3.51; O -0.51 -5.26 3.52; O 1.54 4.96 3.69; O 1.67 4.97 -3.67; Hf 5.25 0.23 -3.68; O -2.86 -5.81 -0.04; Hf -5.34 0.22 -3.69; Hf -5.46 0.21 3.63; O 6.31 -0.11 1.91; O -6.50 -1.66 0.04; Hf 3.40 -2.04 5.43; O 5.05 -1.81 4.07; O -1.41 3.44 -5.63; O 1.11 3.46 5.68; O 1.24 3.48 -5.66; O -1.53 3.43 5.63; Hf 3.51 -2.03 -5.42; O 6.49 -0.15 -1.98; O -0.57 -3.79 -5.63; O 5.17 -1.79 -4.08; O -0.70 -3.81 5.64; Hf -4.44 -3.57 -3.88; Hf -4.55 -3.58 3.88; O -6.72 -0.16 -1.98; O -5.42 -1.80 -4.09; O -3.05 -5.31 -3.47; O -4.39 0.50 -5.49; O -3.14 -5.32 3.48; O 1.95 -3.79 5.69; O -5.54 -1.82 4.07; O -4.51 0.48 5.48; O 2.08 -3.76 -5.68; O -6.95 -0.18 2.12; O -0.39 -1.55 -7.12; O -0.53 -1.57 7.13; O -3.22 -3.76 -5.67; Hf 0.73 0.11 7.50; Hf 0.87 0.12 -7.49; O 2.11 -1.62 7.08; O -3.35 -3.77 5.67; O 3.76 3.43 5.64; O 2.25 -1.60 -7.08; O 3.89 3.44 -5.63; O 2.45 1.33 7.25; Hf -1.83 -5.48 -5.23; O 2.59 1.35 -7.23; Hf -1.94 -5.51 5.23; O -2.71 1.36 -7.24; O -3.05 -1.60 -7.09; O -2.84 1.33 7.25; Hf 2.55 5.19 5.43; O -3.18 -1.62 7.09; Hf 2.67 5.20 -5.42; O -0.05 1.91 -7.79; O -0.19 1.89 7.81; Hf 0.68 -3.34 7.32; Hf 0.82 -3.32 -7.32; O 6.08 0.48 5.49; Hf -0.16 3.89 7.32; O 6.20 0.51 -5.49; Hf -0.02 3.92 -7.32; O -7.03 -0.03 -4.98; Hf -4.42 0.12 -7.50; O -7.13 -0.04 5.01; O 4.76 -1.57 7.13; Hf -4.56 0.11 7.49; O 4.90 -1.55 -7.12; O 1.27 5.61 7.09; O 1.41 5.63 -7.08; Hf -4.48 -3.32 -7.33; Hf -1.83 -1.78 -8.87; O -5.69 -1.55 -7.12; Hf -1.98 -1.80 8.85; O -0.56 -0.10 -9.25; Hf -4.62 -3.34 7.33; O -0.71 -0.13 9.26; O -5.83 -1.57 7.13; O -0.89 -3.56 -8.59; Hf -1.77 1.66 -9.02; O -1.05 -3.59 8.59; Hf -1.93 1.64 9.03; O 0.65 -5.34 7.81; O 1.94 -0.08 9.30; O -1.73 3.67 -8.59; O 2.09 -0.05 -9.28; O 5.10 1.89 7.81; O -1.89 3.64 8.58; O -1.86 -5.88 -7.24; O -2.00 -5.90 7.26; O 5.24 1.91 -7.79; Hf 6.03 0.11 7.50; Hf 3.32 -1.80 8.85; O -5.35 1.91 -7.79; Hf 3.47 -1.78 -8.87; Hf 6.17 0.12 -7.50; O 1.60 -3.03 9.13; O 1.76 -3.02 -9.11; Hf 3.37 1.64 9.04; O -3.21 -0.06 -9.29; Hf 3.52 1.66 -9.02; O -3.36 -0.08 9.29; O 3.40 3.64 8.59; O 3.56 3.67 -8.59; O 0.75 4.20 9.13; O 0.92 4.21 -9.11; O -3.53 -3.02 -9.12; O -3.70 -3.03 9.13; O 4.58 -0.13 9.26; O 4.73 -0.11 -9.25; Hf -0.93 -5.57 -9.03; Hf 2.48 5.43 8.85; Hf -1.08 -5.59 9.04; Hf 2.63 5.45 -8.87; O -5.86 -0.11 -9.25; O -0.39 2.12 -10.74; Hf 0.66 0.35 10.94; Hf 0.82 0.37 -10.93; O -0.55 2.11 10.76; O -6.01 -0.13 9.26; O 2.10 2.07 10.71; O 2.27 2.09 -10.70; O -1.87 -2.14 -10.90; O -2.02 -2.19 10.88; O -3.03 2.10 -10.70; O -3.20 2.07 10.70; O 0.75 -1.64 -11.35; O 0.61 -1.65 11.41; O 3.27 -2.19 10.88; O 3.42 -2.14 -10.89; Hf 1.55 -3.43 11.13; Hf 1.71 -3.40 -11.12; O 7.23 -0.08 9.30; Hf 0.71 3.80 11.13; Hf 0.87 3.83 -11.12; Hf -4.48 0.37 -10.93; O 7.38 -0.06 -9.29; Hf -4.64 0.35 10.93; O 0.45 -5.11 -10.74; O 0.29 -5.12 10.76; O 4.74 2.11 10.76; O 4.90 2.12 -10.74; O -2.19 -5.14 -10.70; O -2.36 -5.16 10.71; Hf -3.58 -3.40 -11.12; O 2.43 5.04 10.88; Hf -3.74 -3.43 11.13; O 2.58 5.09 -10.89; O -1.01 0.12 12.29; O -4.55 -1.64 -11.35; O -0.79 0.15 -12.36; O -4.68 -1.66 11.41; Hf 5.95 0.35 10.93; Hf 6.11 0.37 -10.93; O -0.09 5.59 -11.35; O -0.23 5.58 11.41; Hf -1.82 1.91 -12.48; Hf -1.99 1.89 12.49; O 1.85 0.58 -12.67; O 1.64 0.59 12.70; Hf -1.09 -1.90 12.67; Hf -0.89 -1.89 -12.72; O 4.29 0.12 12.29; Hf 3.31 1.89 12.50; Hf 3.48 1.91 -12.47; O -3.44 0.58 -12.67; O 4.50 0.15 -12.37; O -3.65 0.59 12.70; O -0.56 3.57 -12.86; O 0.28 -3.66 -12.86; O -0.74 3.57 12.88; O 0.10 -3.67 12.88; Hf 4.20 -1.90 12.67; O 1.90 3.61 12.91; O 2.07 3.63 -12.87; O -2.38 -3.60 -12.88; Hf 4.41 -1.89 -12.72; Hf -0.98 -5.33 -12.48; Hf -1.15 -5.34 12.50; O -2.55 -3.62 12.91; O 2.74 -3.62 12.90; O 2.91 -3.60 -12.87; O -6.09 0.15 -12.37; O -6.30 0.12 12.28; O 4.55 3.57 12.88; Hf 3.36 5.33 12.67; O 4.73 3.57 -12.86; Hf -6.18 -1.90 -12.72; O 0.67 -1.52 -14.24; O 0.28 -1.52 14.40; O 6.94 0.59 12.70; O 7.15 0.58 -12.67; O -2.34 -1.52 14.36; Hf 1.52 0.34 -14.65; O -1.97 -1.66 -14.50; O 2.95 -1.52 14.37; Hf 1.47 0.27 14.70; O -2.15 1.63 14.53; O -2.11 1.71 -14.53; O 3.15 1.63 14.53; O 3.19 1.71 -14.53; O 3.33 -1.66 -14.50; Hf 1.50 -3.22 14.56; Hf 1.75 -3.20 -14.54; O 0.46 2.01 14.91; O 0.50 2.04 -14.90; O -4.63 -1.52 -14.24; Hf 0.91 4.03 -14.54; Hf 0.66 4.01 14.56; Hf -3.77 0.34 -14.65; Hf -3.82 0.27 14.69; Hf -3.54 -3.20 -14.54; O -5.01 -1.52 14.40; O -0.17 5.71 -14.24; Hf -3.79 -3.22 14.56; O 5.58 -1.52 14.40; O -1.27 -5.52 -14.53; O 2.11 5.71 14.36; O -1.31 -5.61 14.53; O 2.49 5.57 -14.50; O -4.80 2.04 -14.90; O -4.84 2.01 14.90; O 5.75 2.01 14.91; O 5.79 2.04 -14.90; Hf 6.82 0.34 -14.65; Hf 6.77 0.27 14.70; O 0.02 0.00 -16.29; Hf -1.22 -1.69 16.19; Hf -1.12 1.75 -16.34; O -2.63 0.04 -16.33; O 2.67 0.04 -16.33; O -0.01 -3.37 16.29; O -0.85 3.87 16.29; Hf 4.07 -1.69 16.19; O 2.59 -3.15 16.29; O -2.71 -3.15 16.29; O 1.74 4.08 16.29; Hf 4.17 1.75 -16.34; O -5.27 0.00 -16.29; O 5.32 0.00 -16.29; Hf -0.28 -5.48 -16.34; O 4.44 3.87 16.29; Hf 3.23 5.54 16.19; O -1.79 -7.19 -16.33"}, "run_times": ["relaxations with the learned potential PET-MAD, which propose the guest's sites, 2 runs (240 to 324 atoms): 350 to 1,223 s each on 16 vCPUs (AMD EPYC, Intel Xeon).", "r²SCAN relaxation, 8 runs (240 to 324 atoms): 153 to 827 s each on 16 vCPUs (AMD EPYC).", "drawing starts for a learned potential, 2 runs (240 to 324 atoms): 2 to 6 s each on 4 vCPUs (AMD EPYC).", "relaxations with a learned potential, and not DFT, 2 runs (240 to 324 atoms): 3 to 15 s each on one shared H100.", "r²SCAN relaxation, 14 runs (240 to 324 atoms): 16 to 42 s each on one H100.", "r²SCAN relaxation, 5 runs (240 to 324 atoms): 15 to 32 s each on one H200.", "r²SCAN single point, with a search for lower electronic states, in the DFT code, 2 runs (240 to 324 atoms): 31 to 46 s each on one H200.", "r²SCAN single point, with a search for lower electronic states, in the DFT code (240 atoms): 734 s on 16 vCPUs (AMD EPYC).", "r²SCAN relaxation, 10 runs (324 atoms): 299 to 1,398 s each on 32 vCPUs (AMD EPYC, Intel Xeon).", "r²SCAN single point, with a search for lower electronic states, in the DFT code, 4 runs (324 atoms): 863 to 1,457 s each on 32 vCPUs (AMD EPYC).", "r²SCAN band edges of the perfect crystal (12 atoms): 5 s on 16 vCPUs (AMD EPYC).", "HSE06 stresses of the perfect crystal, for its lattice, in the DFT code (12 atoms): 42 s on 16 vCPUs (AMD EPYC).", "HSE06 single point, with a search for lower electronic states, in the DFT code, 2 runs (324 atoms): 157 to 161 s each on one H100.", "HSE06 single point, with a search for lower electronic states, in the DFT code (324 atoms): 140 s on one H200.", "HSE06 band edges of the perfect crystal (12 atoms): 14 s on 16 vCPUs (AMD EPYC).", "r²SCAN electronic permittivity of the perfect crystal (12 atoms): 29 s on 16 vCPUs (AMD EPYC).", "DD-PBE0 stresses of the perfect crystal, for its lattice, in the DFT code (12 atoms): 34 s on 16 vCPUs (AMD EPYC).", "DD-PBE0 single point, with a search for lower electronic states, in the DFT code, 2 runs (324 atoms): 190 to 195 s each on one H100.", "DD-PBE0 single point, with a search for lower electronic states, in the DFT code (324 atoms): 170 s on one H200.", "DD-PBE0 band edges of the perfect crystal (12 atoms): 16 s on 16 vCPUs (AMD EPYC).", "PBEsol stresses of the perfect crystal, for its lattice, in the DFT code (12 atoms): 10 s on 16 vCPUs (AMD EPYC).", "PBEsol single point, with a search for lower electronic states, in the DFT code, 2 runs (324 atoms): 29 to 33 s each on one H100.", "PBEsol single point, with a search for lower electronic states, in the DFT code (324 atoms): 27 s on one H200.", "PBEsol band edges of the perfect crystal (12 atoms): 4 s on 16 vCPUs (AMD EPYC).", "r²SCAN single point, with a search for lower electronic states, in the DFT code, 5 runs (324 atoms): 50 to 60 s each on one H100."]}